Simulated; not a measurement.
{"material": "Fm-3m HfO₂(111) on Fm-3m SrF₂(111)", "family": "junctions of semiconductors and insulators", "design": {"substrate": "SrF2", "film": "HfO2 Fm-3m", "fit": 1}, "method": "One abrupt interface between two stoichiometric slabs in vacuum, at 0 K, with the film strained to the substrate. Indices are on the axes of each space group's standard setting. Each crystal was relaxed beforehand in r²SCAN+rVV10 in VASP. The learned potential PET-MAD ranked its faces and endings, and with D3 chose the arrangement, and but for magnetic metals and some other magnets set the film's thinning and inner displacements and each slab's far face, which DFT holds as they are. r²SCAN+rVV10 in our DFT code (PAW, 480 eV, dipole correction) relaxed up to 6 Å on each side of the interface, and the same atoms of each slab alone, for up to three pairs of endings. The values are those of the pair with the highest work of separation less the cost of its two cuts, which is the potential's less what the bare slabs gain in DFT. Band edges are those of the unstrained bulk crystals in HSE06, plus any spin–orbit shift from r²SCAN in VASP, lined up by the atoms' potentials in each slab's middle, and followed to the interface along any field there.", "check_against_measurements": {"summary": "The valence offsets were compared with published measurements on 103 pairs, whatever face was measured, and the conduction offsets on 40, many of them derived from measured gaps. They were 0.91 and 0.93 eV off (root mean square). Half of the valence offsets were within 0.38 eV, but 19 missed by over 1 eV, and the worst by 3.9 eV. Sorted afterwards, those with a face that is said to be made neutral by a partly filled plane, or with a warning of a field, did no better than predicting no change, and those with a gap of over 6 eV were about 1.2 eV off. The work and the dipole are unchecked. About a fifth of the library was added after this comparison: most of its magnets, ordered alloys and semimetals, every crystal of over 24 atoms, and those with Pr, Nd or a noble gas.", "properties": {"valence offset": {"bar": "missed, with a mean error in a change of 0.92 eV, against a bar of 0.35 and 1.76 for predicting no change", "least_change_taken_as_resolved": "0.95 eV"}, "conduction offset": {"bar": "missed, with a mean error in a change of 0.70 eV, against a bar of 0.35 and 1.42 for predicting no change", "least_change_taken_as_resolved": "0.95 eV"}}}, "known_limit": "Our DFT code often warns that a k-mesh, which is shifted off Γ, lacks the crystal's symmetry. For 107 bulk crystals with that warning, the HSE06 gaps were within 0.1 eV of VASP's. Its effect on the slabs is untested.", "warnings": ["Nothing tests how far the two crystals would react in time, or whether this interface could be grown. Other faces, endings or oxygen contents can give very different values."], "substrate": {"formula": "SrF2", "space_group": "Fm-3m", "lattice_lengths_A": [5.774, 5.774, 5.774], "face": "(111)", "cells_in_the_ending": 1, "outer_planes_before_relaxing": "F, Sr at 0.8 Å, F at 1.7 Å", "on_the_relaxed_bare_face": "each element's outermost atom lies at a depth of 0.0 Å for F and 0.8 Å for Sr", "hse06_gap_eV": 9.07, "r2scan_rvv10_gap_without_spin_orbit_coupling_eV": 7.5, "spin_orbit_coupling_included": true, "bare_ionisation_energy_eV": 9.41, "bare_electron_affinity_eV": 0.34}, "film": {"formula": "HfO2", "space_group": "Fm-3m", "lattice_lengths_A": [5.038, 5.038, 5.038], "face": "(111)", "cells_in_the_ending": 1, "outer_planes_before_relaxing": "O, Hf at 0.7 Å, O at 1.5 Å, O at 2.9 Å", "on_the_relaxed_bare_face": "each element's outermost atom lies at a depth of 0.0 Å for O and 0.8 Å for Hf", "note": "The lattice lengths are the unstrained crystal's, and the bare levels the strained film's.", "hse06_gap_eV": 5.43, "r2scan_rvv10_gap_without_spin_orbit_coupling_eV": 4.29, "spin_orbit_coupling_included": true, "bare_ionisation_energy_eV": 7.92, "bare_electron_affinity_eV": 2.49}, "fit": "4 cells of HfO₂(111) on 3 of SrF₂(111), with [1-10] along [1-21], in 43.3 Å² and 138 atoms; the film is strained by −0.8% and −0.8% in the plane and +1.1% along its normal", "values": {"valence_offset_eV": 2.62, "conduction_offset_eV": -1.02, "work_of_separation_J_per_m2": 0.64, "shortest_distance_across_A": 2.09, "interface_dipole_eV": 1.13, "alignment": "straddling (type I), with the lower conduction edge in HfO₂ and the higher valence edge in HfO₂"}, "standard_errors": {}, "definitions": {"valence_offset_eV": "The film's valence edge less the substrate's.", "conduction_offset_eV": "The film's conduction edge less the substrate's.", "work_of_separation_J_per_m2": "The energy to part the interface into two relaxed slabs, with the film still strained.", "shortest_distance_across_A": "The shortest distance between an atom of the substrate and one of the film.", "interface_dipole_eV": "How far joining raises the film's levels against the substrate's, from where a common vacuum level puts them."}, "search": ["the learned potential PET-MAD, with D3's dispersion, relaxed 32 placings, and has a work of separation of 0.65 J/m² for this one", "SrF₂ ends, before relaxing and in one cell of its face, in F, Sr at 0.8 Å, F at 1.7 Å", "HfO₂ ends, before relaxing and in one cell of its face, in O, Hf at 0.7 Å, O at 1.5 Å, O at 2.9 Å"], "other_endings": [], "bonding": "shortest distance across 2.09 Å (Hf–F, the film's atom first); contacts within 1.17 times their covalent radii and 0.7 Å of both atoms' shortest: Hf–F 2.3 per nm² at 2.09 Å, O–Sr 6.9 per nm² at 3.02–3.05 Å", "structure": {"cell_A": [[0.0, 7.072, 0.0], [-6.124, -3.536, 0.0], [0.0, 0.0, 53.76]], "symbols": "F Sr F F Sr F F Sr F F Sr F F Sr F F Sr F F Sr F F Sr F F Sr F F Sr F F Sr F F Sr F F Sr F F Sr F F Sr F F Sr F F Sr F F Sr F O Hf O O Hf O O Hf O O Hf O O Hf O O Hf O O Hf O O Hf O O Hf O O Hf O O Hf O O Hf O O Hf O O Hf O O Hf O O Hf O O Hf O O Hf O O Hf O O Hf O O Hf O O Hf O O Hf O O Hf O O Hf O O Hf O O Hf O O Hf O", "substrate_atoms": 54, "positions_from_the_learned_potential_A": [[-4.08, 0.0, 7.06], [-2.04, 1.18, 7.88], [-4.08, 2.36, 8.71], [-2.04, 1.18, 10.35], [-4.08, 2.36, 11.19], [-4.08, -0.0, 12.03], [-4.08, 2.36, 13.7], [-4.08, -0.0, 14.53], [-2.04, 1.18, 15.36], [-4.08, -0.0, 17.03], [-2.04, 1.18, 17.86], [-4.08, 2.36, 18.7], [-2.04, 1.18, 20.36], [-4.08, 2.35, 21.2], [-4.11, -0.03, 22.03], [-3.97, 2.26, 23.68], [-4.11, -0.05, 24.5], [-2.06, 1.18, 25.75], [-6.12, 3.54, 7.06], [-4.08, 4.71, 7.88], [-6.12, -1.18, 8.71], [-4.08, -2.36, 10.35], [-0.0, 2.36, 11.19], [0.0, 0.0, 12.03], [-6.12, -1.18, 13.7], [0.0, 0.0, 14.53], [-4.08, 4.71, 15.36], [0.0, 0.0, 17.03], [-4.08, 4.71, 17.86], [-6.12, -1.18, 18.7], [-4.08, 4.71, 20.36], [-0.01, 2.35, 21.2], [-6.09, 3.52, 22.04], [-0.14, 2.3, 23.68], [-6.07, 3.54, 24.51], [-4.08, 4.71, 24.92], [-2.04, 3.54, 7.06], [-6.12, 1.18, 7.88], [-2.04, 5.89, 8.71], [-6.12, 1.18, 10.35], [-2.04, -1.18, 11.19], [-2.04, 3.54, 12.03], [-2.04, 5.89, 13.7], [-2.04, 3.54, 14.53], [-0.0, 4.71, 15.36], [-2.04, 3.54, 17.03], [-6.12, 1.18, 17.86], [-2.04, 5.89, 18.7], [-6.12, 1.18, 20.36], [-2.04, -1.17, 21.2], [-2.05, 3.57, 22.03], [-2.02, -1.03, 23.68], [-2.07, 3.58, 24.5], [-0.0, 4.71, 25.05], [-1.04, 2.94, 46.7], [-2.07, 1.17, 45.89], [-0.02, 1.17, 45.14], [-2.06, 1.17, 43.74], [-0.03, 1.17, 42.99], [-1.04, 2.94, 42.25], [-0.02, 1.17, 40.78], [-1.04, 2.94, 40.04], [-2.06, 1.17, 39.3], [-1.04, 2.94, 37.84], [-2.06, 1.17, 37.1], [-0.02, 1.17, 36.36], [-2.06, 1.17, 34.9], [-0.02, 1.17, 34.16], [-1.04, 2.94, 33.42], [-6.03, -2.36, 31.92], [-1.05, 2.93, 31.2], [-2.06, 1.18, 30.87], [-1.15, 2.72, 28.92], [-2.06, 1.17, 27.84], [-5.94, -2.41, 27.32], [-1.04, -0.59, 46.7], [-2.07, 4.71, 45.89], [-0.02, 4.71, 45.14], [-2.06, 4.71, 43.74], [-0.03, 4.71, 42.99], [-1.04, -0.59, 42.25], [-0.02, 4.71, 40.78], [-1.04, -0.59, 40.04], [-2.06, 4.71, 39.3], [-1.04, -0.59, 37.84], [-2.06, 4.71, 37.1], [-0.02, 4.71, 36.36], [-2.06, 4.71, 34.9], [-0.02, 4.71, 34.16], [-1.04, -0.59, 33.42], [-0.02, 4.71, 32.03], [-1.05, -0.59, 31.2], [-1.9, 4.7, 30.36], [-1.18, -0.39, 28.94], [-2.1, 4.72, 28.31], [-0.02, 4.71, 27.7], [-4.1, 1.17, 46.7], [-5.13, -0.6, 45.89], [-3.08, -0.59, 45.14], [-5.13, -0.59, 43.74], [-3.09, -0.59, 42.99], [-4.11, 1.17, 42.25], [-3.08, -0.59, 40.78], [-4.1, 1.17, 40.04], [-5.13, -0.59, 39.3], [-4.11, 1.17, 37.84], [-5.13, -0.59, 37.1], [-3.08, -0.59, 36.36], [-5.13, -0.59, 34.9], [-3.08, -0.59, 34.16], [-4.1, 1.17, 33.42], [-3.14, -0.7, 31.91], [-4.09, 1.18, 31.2], [-5.2, -0.45, 30.37], [-3.85, 1.17, 28.93], [-5.11, -0.62, 28.32], [-3.21, -0.75, 27.31], [-4.1, -2.36, 46.7], [-5.13, 2.94, 45.89], [-3.08, 2.94, 45.14], [-5.13, 2.94, 43.74], [-3.09, 2.94, 42.99], [-4.11, -2.36, 42.25], [-3.08, 2.94, 40.78], [-4.1, -2.36, 40.04], [-5.13, 2.94, 39.3], [-4.11, -2.36, 37.84], [-5.13, 2.94, 37.1], [-3.08, 2.94, 36.36], [-5.13, 2.94, 34.9], [-3.08, 2.94, 34.16], [-4.1, -2.36, 33.42], [-3.15, 3.04, 31.92], [-4.1, -2.37, 31.26], [-5.2, 2.81, 30.36], [-4.1, -2.36, 29.16], [-5.1, 2.96, 28.31], [-3.15, 3.13, 27.33]], "relaxed_positions_A": [[-4.08, 0.0, 7.06], [-2.04, 1.18, 7.88], [-4.08, 2.36, 8.71], [-2.04, 1.18, 10.35], [-4.08, 2.36, 11.19], [-4.08, 0.0, 12.03], [-4.08, 2.36, 13.7], [-4.08, 0.0, 14.53], [-2.04, 1.18, 15.36], [-4.08, 0.0, 17.03], [-2.04, 1.18, 17.86], [-4.08, 2.36, 18.7], [-2.04, 1.18, 20.36], [-4.08, 2.35, 21.2], [-4.11, -0.03, 22.03], [-3.97, 2.26, 23.68], [-4.11, -0.05, 24.5], [-2.06, 1.18, 25.74], [-6.12, 3.54, 7.06], [-4.08, 4.71, 7.88], [-6.12, -1.18, 8.71], [-4.08, -2.36, 10.35], [-0.0, 2.36, 11.19], [0.0, 0.0, 12.03], [-6.12, -1.18, 13.7], [0.0, 0.0, 14.53], [-4.08, 4.71, 15.36], [0.0, 0.0, 17.03], [-4.08, 4.71, 17.86], [-6.12, -1.18, 18.7], [-4.08, 4.71, 20.36], [-0.01, 2.35, 21.19], [-6.09, 3.52, 22.03], [-0.14, 2.3, 23.68], [-6.07, 3.53, 24.5], [-4.08, 4.71, 24.92], [-2.04, 3.54, 7.06], [-6.12, 1.18, 7.88], [-2.04, 5.89, 8.71], [-6.12, 1.18, 10.35], [-2.04, -1.18, 11.19], [-2.04, 3.54, 12.03], [-2.04, 5.89, 13.7], [-2.04, 3.54, 14.53], [0.0, 4.71, 15.36], [-2.04, 3.54, 17.03], [-6.12, 1.18, 17.86], [-2.04, 5.89, 18.7], [-6.12, 1.18, 20.36], [-2.04, -1.17, 21.19], [-2.05, 3.57, 22.03], [-2.02, -1.03, 23.68], [-2.07, 3.59, 24.5], [-0.0, 4.71, 25.05], [-1.04, 2.94, 46.69], [-2.07, 1.17, 45.88], [-0.02, 1.17, 45.13], [-2.06, 1.17, 43.73], [-0.03, 1.17, 42.98], [-1.04, 2.94, 42.23], [-0.02, 1.17, 40.77], [-1.04, 2.94, 40.03], [-2.06, 1.17, 39.28], [-1.04, 2.94, 37.83], [-2.06, 1.17, 37.09], [-0.02, 1.17, 36.35], [-2.06, 1.17, 34.89], [-0.02, 1.17, 34.15], [-1.04, 2.94, 33.41], [-6.03, -2.36, 31.91], [-1.05, 2.93, 31.19], [-2.06, 1.18, 30.85], [-1.15, 2.72, 28.93], [-2.06, 1.17, 27.83], [-5.95, -2.41, 27.31], [-1.04, -0.59, 46.69], [-2.07, 4.71, 45.88], [-0.02, 4.71, 45.13], [-2.06, 4.71, 43.73], [-0.03, 4.71, 42.98], [-1.04, -0.59, 42.23], [-0.02, 4.71, 40.77], [-1.04, -0.59, 40.03], [-2.06, 4.71, 39.28], [-1.04, -0.59, 37.83], [-2.06, 4.71, 37.09], [-0.02, 4.71, 36.35], [-2.06, 4.71, 34.89], [-0.02, 4.71, 34.15], [-1.04, -0.59, 33.41], [-0.02, 4.71, 32.02], [-1.05, -0.58, 31.18], [-1.91, 4.7, 30.36], [-1.18, -0.39, 28.94], [-2.09, 4.72, 28.3], [-0.02, 4.71, 27.7], [-4.1, 1.17, 46.69], [-5.13, -0.6, 45.88], [-3.08, -0.59, 45.13], [-5.12, -0.59, 43.73], [-3.09, -0.59, 42.98], [-4.1, 1.17, 42.23], [-3.08, -0.59, 40.77], [-4.1, 1.17, 40.03], [-5.12, -0.59, 39.28], [-4.1, 1.17, 37.83], [-5.12, -0.59, 37.09], [-3.08, -0.59, 36.35], [-5.12, -0.59, 34.89], [-3.08, -0.59, 34.15], [-4.1, 1.17, 33.41], [-3.14, -0.7, 31.9], [-4.09, 1.18, 31.18], [-5.2, -0.46, 30.36], [-3.86, 1.18, 28.93], [-5.12, -0.63, 28.31], [-3.21, -0.74, 27.31], [-4.1, -2.36, 46.69], [-5.13, 2.94, 45.88], [-3.08, 2.94, 45.13], [-5.12, 2.94, 43.73], [-3.09, 2.94, 42.98], [-4.1, -2.36, 42.23], [-3.08, 2.94, 40.77], [-4.1, -2.36, 40.03], [-5.12, 2.94, 39.28], [-4.1, -2.36, 37.83], [-5.12, 2.94, 37.09], [-3.08, 2.94, 36.35], [-5.12, 2.94, 34.89], [-3.08, 2.94, 34.15], [-4.1, -2.36, 33.41], [-3.14, 3.04, 31.91], [-4.1, -2.36, 31.24], [-5.2, 2.81, 30.36], [-4.1, -2.36, 29.14], [-5.09, 2.96, 28.3], [-3.14, 3.12, 27.32]], "largest_force_eV_per_A": 0.056}, "run_times": ["structure search with the learned potential PET-MAD and D3 (138 atoms): 278 s on 16 vCPUs (Intel Xeon).", "r²SCAN+rVV10 potentials and edges of a bulk crystal in our DFT code, 2 runs (3 atoms): 7 to 8 s each on 16 vCPUs (Intel Xeon).", "HSE06 band edges of a bulk crystal in our DFT code, 2 runs (3 atoms): 8 to 9 s each on 16 vCPUs (Intel Xeon).", "r²SCAN+rVV10 relaxation of a slab in our DFT code, 3 runs (54 to 138 atoms): 70 to 671 s each on 16 vCPUs (Intel Xeon).", "r²SCAN+rVV10 single point of a slab in our DFT code, 3 runs (54 to 138 atoms): 56 to 299 s each on 16 vCPUs (Intel Xeon)."]}